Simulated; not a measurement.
{"series": "Wet etching by F⁻, with 4 further water molecules: Si(SiH₃)–SiH₃, with H or OH on the centre", "what_changes": "the number of OH groups on the centre", "about": "These values are gathered from the members' own records, and the series may have further members that aren't given here. A pair of members is compared in the methods that have both. The methods disagree on it if two put it in opposite orders, each by more than any stated margin, and it's otherwise too close to tell if one is within that margin. Signs are counted likewise. A percentage is null where the mean size is within the margin. Agreement between methods doesn't show that they're right.", "quantities": [{"quantity": "the free-energy barrier at 25 °C, in kJ/mol, as the largest rise from the separate reactants, their complex or an intermediate", "methods_and_checks": ["Each cluster is a free molecule, whose name gives the bond that breaks after a dash, or as atoms 1 and 2 of its SMILES, and one step's rate isn't a film's etch rate. The functionals' values are def2-TZVPD single points by PySCF 2.15.1, in SMD water unless another continuum is named, on B3LYP-D4's structures, which a learned potential proposed, and with B3LYP-D4's vibrations. Any CCSD(T) is Psi4 1.11's DLPNO, with MP2's correction to the basis limit and ωB97M-V's solvation. The separate reactants are the cluster alone, and the etchant with its waters, each at 1 mol/L but for water, which is pure. Every method's barrier is along the path whose top is the lowest found by ωB97M-V, though it may start from a minimum beside that path, and every method's highest free energy is on that same path, which needn't be the lowest by the other methods. These calculations missed their check against measurements. ωB97M-V's barriers are 13 kJ/mol (17%) off on average for molecules in water, and order 49 of 53 clearly different pairs rightly, but its differences are about as far off as the measured ones are large. Against films' etch rates it's 27 kJ/mol (30%) off for Si, Ge and their compounds, and 44 (54%) too low for metals' oxides. It orders only 24 of 35 clear pairs of films rightly, and wrongly makes nitride faster than silica in dilute HF, and Ge slower than Si in H₂O₂."], "members": [{"member": "SiH₂(SiH₃)–SiH₃", "note": "Associative.", "ωB97M-V": 120.2, "PBE0-D3(BJ)": 127.4, "r²SCAN-D4": 127.7, "LC-ωPBE-D3(BJ)": 140.9, "CCSD(T)": 139.0, "ωB97M-V in C-PCM": 116.5}, {"member": "Si(SiH₃)(OH)₂–SiH₃", "note": "Associative.", "ωB97M-V": 56.0, "PBE0-D3(BJ)": 60.3, "r²SCAN-D4": 53.7, "LC-ωPBE-D3(BJ)": 77.7, "CCSD(T)": 64.2, "ωB97M-V in C-PCM": 48.5}], "agreement": {"margin": 4.0, "all methods": {"on_each_member's_sign": {"agree": 2, "disagree": 0}, "on_each_pair's_order": {"agree": 1, "disagree": 0}}, "PBE0-D3(BJ) against ωB97M-V": {"on_each_member's_sign": {"agree": 2, "disagree": 0}, "on_each_pair's_order": {"agree": 1, "disagree": 0}, "mean_difference": 5.75, "mean_absolute_difference_as_percent_of_the_mean_size": 6.5, "mean_absolute_difference_in_changes_between_members_as_percent_of_their_mean_size": 4.5}, "r²SCAN-D4 against ωB97M-V": {"on_each_member's_sign": {"agree": 2, "disagree": 0}, "on_each_pair's_order": {"agree": 1, "disagree": 0}, "mean_difference": 2.6, "mean_absolute_difference_as_percent_of_the_mean_size": 5.6, "mean_absolute_difference_in_changes_between_members_as_percent_of_their_mean_size": 15.3}, "LC-ωPBE-D3(BJ) against ωB97M-V": {"on_each_member's_sign": {"agree": 2, "disagree": 0}, "on_each_pair's_order": {"agree": 1, "disagree": 0}, "mean_difference": 21.2, "mean_absolute_difference_as_percent_of_the_mean_size": 24.1, "mean_absolute_difference_in_changes_between_members_as_percent_of_their_mean_size": 1.6}, "CCSD(T) against ωB97M-V": {"on_each_member's_sign": {"agree": 2, "disagree": 0}, "on_each_pair's_order": {"agree": 1, "disagree": 0}, "mean_difference": 13.5, "mean_absolute_difference_as_percent_of_the_mean_size": 15.3, "mean_absolute_difference_in_changes_between_members_as_percent_of_their_mean_size": 16.5}, "ωB97M-V in C-PCM against ωB97M-V": {"on_each_member's_sign": {"agree": 2, "disagree": 0}, "on_each_pair's_order": {"agree": 1, "disagree": 0}, "mean_difference": -5.6, "mean_absolute_difference_as_percent_of_the_mean_size": 6.4, "mean_absolute_difference_in_changes_between_members_as_percent_of_their_mean_size": 5.9}}}, {"quantity": "the path's highest free energy above the separate reactants at 25 °C, in kJ/mol", "methods_and_checks": ["Each cluster is a free molecule, whose name gives the bond that breaks after a dash, or as atoms 1 and 2 of its SMILES, and one step's rate isn't a film's etch rate. The functionals' values are def2-TZVPD single points by PySCF 2.15.1, in SMD water unless another continuum is named, on B3LYP-D4's structures, which a learned potential proposed, and with B3LYP-D4's vibrations. Any CCSD(T) is Psi4 1.11's DLPNO, with MP2's correction to the basis limit and ωB97M-V's solvation. The separate reactants are the cluster alone, and the etchant with its waters, each at 1 mol/L but for water, which is pure. Every method's barrier is along the path whose top is the lowest found by ωB97M-V, though it may start from a minimum beside that path, and every method's highest free energy is on that same path, which needn't be the lowest by the other methods. These calculations missed their check against measurements. ωB97M-V's barriers are 13 kJ/mol (17%) off on average for molecules in water, and order 49 of 53 clearly different pairs rightly, but its differences are about as far off as the measured ones are large. Against films' etch rates it's 27 kJ/mol (30%) off for Si, Ge and their compounds, and 44 (54%) too low for metals' oxides. It orders only 24 of 35 clear pairs of films rightly, and wrongly makes nitride faster than silica in dilute HF, and Ge slower than Si in H₂O₂."], "members": [{"member": "SiH₂(SiH₃)–SiH₃", "ωB97M-V": 120.2, "PBE0-D3(BJ)": 127.4, "r²SCAN-D4": 127.7, "LC-ωPBE-D3(BJ)": 140.9, "CCSD(T)": 139.0, "ωB97M-V in C-PCM": 116.5}, {"member": "Si(SiH₃)(OH)₂–SiH₃", "ωB97M-V": 56.0, "PBE0-D3(BJ)": 60.3, "r²SCAN-D4": 53.7, "LC-ωPBE-D3(BJ)": 77.7, "CCSD(T)": 64.2, "ωB97M-V in C-PCM": 48.5}], "agreement": {"margin": 4.0, "all methods": {"on_each_member's_sign": {"agree": 2, "disagree": 0}, "on_each_pair's_order": {"agree": 1, "disagree": 0}}, "PBE0-D3(BJ) against ωB97M-V": {"on_each_member's_sign": {"agree": 2, "disagree": 0}, "on_each_pair's_order": {"agree": 1, "disagree": 0}, "mean_difference": 5.75, "mean_absolute_difference_as_percent_of_the_mean_size": 6.5, "mean_absolute_difference_in_changes_between_members_as_percent_of_their_mean_size": 4.5}, "r²SCAN-D4 against ωB97M-V": {"on_each_member's_sign": {"agree": 2, "disagree": 0}, "on_each_pair's_order": {"agree": 1, "disagree": 0}, "mean_difference": 2.6, "mean_absolute_difference_as_percent_of_the_mean_size": 5.6, "mean_absolute_difference_in_changes_between_members_as_percent_of_their_mean_size": 15.3}, "LC-ωPBE-D3(BJ) against ωB97M-V": {"on_each_member's_sign": {"agree": 2, "disagree": 0}, "on_each_pair's_order": {"agree": 1, "disagree": 0}, "mean_difference": 21.2, "mean_absolute_difference_as_percent_of_the_mean_size": 24.1, "mean_absolute_difference_in_changes_between_members_as_percent_of_their_mean_size": 1.6}, "CCSD(T) against ωB97M-V": {"on_each_member's_sign": {"agree": 2, "disagree": 0}, "on_each_pair's_order": {"agree": 1, "disagree": 0}, "mean_difference": 13.5, "mean_absolute_difference_as_percent_of_the_mean_size": 15.3, "mean_absolute_difference_in_changes_between_members_as_percent_of_their_mean_size": 16.5}, "ωB97M-V in C-PCM against ωB97M-V": {"on_each_member's_sign": {"agree": 2, "disagree": 0}, "on_each_pair's_order": {"agree": 1, "disagree": 0}, "mean_difference": -5.6, "mean_absolute_difference_as_percent_of_the_mean_size": 6.4, "mean_absolute_difference_in_changes_between_members_as_percent_of_their_mean_size": 5.9}}}]}